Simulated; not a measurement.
{"series": "Reactions of CoCp2 in the gas: exchange at Co–Cp", "what_changes": "the other molecule", "about": "These values are gathered from the members' own records, and the series may have further members that aren't given here. A pair of members is compared in the methods that have both. The methods disagree on it if two put it in opposite orders, each by more than any stated margin, and it's otherwise too close to tell if one is within that margin. Signs are counted likewise. A percentage is null where the mean size is within the margin. Agreement between methods doesn't show that they're right.", "quantities": [{"quantity": "the reaction's enthalpy at 298 K, in kJ/mol", "methods_and_checks": ["Single points in def2-TZVPD in PySCF, on ωB97X-D3(BJ) structures (or in a few cases ωB97X-V's) that the learned potential OrbMol-v2 proposed, with harmonic thermal terms. Each is one reaction of free molecules in the gas, which was listed by rule, and the pair may react faster in another way. Against measurements on small molecules, ωB97M-V missed three of our five marks. Its reaction enthalpies are off by 7 kJ/mol on average (8%) in 27 cases with no transition metal, which passed, and by 20 (24%) in 14 with one, which missed. Its 16 rates of abstraction are off threefold on average, which passed. Its 12 other rates are off twentyfold, and their changes between like cases by 106%, which missed. The worst are its only two of transition metals: Ti(NMe2)4 with NH3 is ten million times too slow, for no known reason, and Fe(CO)4 with H2, which changes spin, 20,000 times too fast. Its 20 activation energies are off by 7 kJ/mol (42%), which missed. In that order CCSD(T), which lacks that Ti case, is off by 6%, 16%, elevenfold, eightfold and 21%. Four more cases have no calculated rate. Nearly all the rates are of silanes and germanes, and none is of Mo, W, Ru, Rh or Ir, nor of an exchange between centres, a silylation, an addition to an oxo or a transfer of O."], "members": [{"member": "CoCp2 + Al(CH3)3 → Co(CH3)Cp + Al(CH3)2Cp (Cp is cyclopentadienyl, C5H5) (Co(CH3)Cp as a quartet)", "note": "Its own record has doubts.", "ωB97M-V": 96.2, "PW6B95-D3(BJ)": 100.6, "PBE0-D3(BJ)": 91.5, "r²SCAN-D4": 141.5}, {"member": "CoCp2 + AlCl3 → CoCpCl + AlCpCl2 (Cp is cyclopentadienyl, C5H5) (CoCpCl as a quartet)", "note": "Its own record has doubts.", "ωB97M-V": 44.8, "PW6B95-D3(BJ)": 47.5, "PBE0-D3(BJ)": 39.3, "r²SCAN-D4": 93.8}, {"member": "CoCp2 + AlH3 → CoHCp + AlH2Cp (Cp is cyclopentadienyl, C5H5) (CoHCp as a quartet)", "note": "Its own record has doubts.", "ωB97M-V": 71.0, "PW6B95-D3(BJ)": 74.9, "PBE0-D3(BJ)": 64.1, "r²SCAN-D4": 114.7}, {"member": "CoCp2 + CH3OH → Co(CH3O)Cp + CpH (Cp is cyclopentadienyl, C5H5) (Co(CH3O)Cp as a quartet)", "note": "Its own record has doubts.", "ωB97M-V": 86.9, "PW6B95-D3(BJ)": 99.3, "PBE0-D3(BJ)": 87.7, "r²SCAN-D4": 125.8}, {"member": "CoCp2 + HCOOH → Co(HCOO)Cp + CpH (Cp is cyclopentadienyl, C5H5) (Co(HCOO)Cp as a quartet)", "note": "Its own record has doubts.", "ωB97M-V": 8.5, "PW6B95-D3(BJ)": 22.9, "PBE0-D3(BJ)": 15.2, "r²SCAN-D4": 61.4}, {"member": "CoCp2 + HCl → CoCpCl + CpH (Cp is cyclopentadienyl, C5H5) (CoCpCl as a quartet)", "note": "Its own record has doubts.", "ωB97M-V": -6.3, "PW6B95-D3(BJ)": 6.8, "PBE0-D3(BJ)": -5.6, "r²SCAN-D4": 42.7}, {"member": "CoCp2 + HI → CoCpI + CpH (Cp is cyclopentadienyl, C5H5) (CoCpI as a quartet)", "note": "Its own record has doubts.", "ωB97M-V": -25.3, "PW6B95-D3(BJ)": -14.6, "PBE0-D3(BJ)": -28.4, "r²SCAN-D4": 22.7}, {"member": "CoCp2 + N2H4 → Co(NH2NH)Cp + CpH (Cp is cyclopentadienyl, C5H5)", "ωB97M-V": 97.4, "PW6B95-D3(BJ)": 102.5, "PBE0-D3(BJ)": 97.0, "r²SCAN-D4": 98.3}, {"member": "CoCp2 + SiH4 → Co(SiH3)Cp + CpH (Cp is cyclopentadienyl, C5H5) (Co(SiH3)Cp as a quartet)", "note": "Its own record has doubts.", "ωB97M-V": 137.2, "PW6B95-D3(BJ)": 147.8, "PBE0-D3(BJ)": 125.8, "r²SCAN-D4": 180.6}], "agreement": {"margin": 4.0, "all methods": {"on_each_member's_sign": {"agree": 7, "disagree": 2}, "on_each_pair's_order": {"agree": 32, "disagree": 3, "too_close_to_tell": 1}}, "PW6B95-D3(BJ) against ωB97M-V": {"on_each_member's_sign": {"agree": 8, "disagree": 1}, "on_each_pair's_order": {"agree": 33, "disagree": 0, "too_close_to_tell": 3}, "mean_difference": 8.59, "mean_absolute_difference_as_percent_of_the_mean_size": 13.5, "mean_absolute_difference_in_changes_between_members_as_percent_of_their_mean_size": 8.1}, "PBE0-D3(BJ) against ωB97M-V": {"on_each_member's_sign": {"agree": 9, "disagree": 0}, "on_each_pair's_order": {"agree": 34, "disagree": 0, "too_close_to_tell": 2}, "mean_difference": -2.64, "mean_absolute_difference_as_percent_of_the_mean_size": 7.0, "mean_absolute_difference_in_changes_between_members_as_percent_of_their_mean_size": 9.5}, "r²SCAN-D4 against ωB97M-V": {"on_each_member's_sign": {"agree": 7, "disagree": 2}, "on_each_pair's_order": {"agree": 33, "disagree": 2, "too_close_to_tell": 1}, "mean_difference": 41.2, "mean_absolute_difference_as_percent_of_the_mean_size": 64.7, "mean_absolute_difference_in_changes_between_members_as_percent_of_their_mean_size": 21.5}}}, {"quantity": "the enthalpy of the fastest path's highest saddle over the free reactants at 298 K, in kJ/mol", "methods_and_checks": ["Single points in def2-TZVPD in PySCF, on ωB97X-D3(BJ) structures (or in a few cases ωB97X-V's) that the learned potential OrbMol-v2 proposed, with harmonic thermal terms. Each is one reaction of free molecules in the gas, which was listed by rule, and the pair may react faster in another way. Against measurements on small molecules, ωB97M-V missed three of our five marks. Its reaction enthalpies are off by 7 kJ/mol on average (8%) in 27 cases with no transition metal, which passed, and by 20 (24%) in 14 with one, which missed. Its 16 rates of abstraction are off threefold on average, which passed. Its 12 other rates are off twentyfold, and their changes between like cases by 106%, which missed. The worst are its only two of transition metals: Ti(NMe2)4 with NH3 is ten million times too slow, for no known reason, and Fe(CO)4 with H2, which changes spin, 20,000 times too fast. Its 20 activation energies are off by 7 kJ/mol (42%), which missed. In that order CCSD(T), which lacks that Ti case, is off by 6%, 16%, elevenfold, eightfold and 21%. Four more cases have no calculated rate. Nearly all the rates are of silanes and germanes, and none is of Mo, W, Ru, Rh or Ir, nor of an exchange between centres, a silylation, an addition to an oxo or a transfer of O."], "members": [{"member": "CoCp2 + Al(CH3)3 → Co(CH3)Cp + Al(CH3)2Cp (Cp is cyclopentadienyl, C5H5) (Co(CH3)Cp as a quartet)", "note": "Its own record has doubts.", "ωB97M-V": 16.4, "PW6B95-D3(BJ)": 15.7, "PBE0-D3(BJ)": 14.2, "r²SCAN-D4": 53.7}, {"member": "CoCp2 + CH3OH → Co(CH3O)Cp + CpH (Cp is cyclopentadienyl, C5H5) (Co(CH3O)Cp as a quartet)", "note": "Its own record has doubts.", "ωB97M-V": 68.8, "PW6B95-D3(BJ)": 80.9, "PBE0-D3(BJ)": 58.8, "r²SCAN-D4": 89.9}, {"member": "CoCp2 + HCOOH → Co(HCOO)Cp + CpH (Cp is cyclopentadienyl, C5H5) (Co(HCOO)Cp as a quartet)", "note": "Its own record has doubts.", "ωB97M-V": 51.3, "PW6B95-D3(BJ)": 60.6, "PBE0-D3(BJ)": 35.5, "r²SCAN-D4": 69.0}, {"member": "CoCp2 + HI → CoCpI + CpH (Cp is cyclopentadienyl, C5H5) (CoCpI as a quartet)", "note": "Its own record has doubts.", "ωB97M-V": 60.2, "PW6B95-D3(BJ)": 60.1, "PBE0-D3(BJ)": 41.3, "r²SCAN-D4": 84.3}, {"member": "CoCp2 + N2H4 → Co(NH2NH)Cp + CpH (Cp is cyclopentadienyl, C5H5)", "ωB97M-V": 121.4, "PW6B95-D3(BJ)": 127.1, "PBE0-D3(BJ)": 104.6, "r²SCAN-D4": 87.2}, {"member": "CoCp2 + SiH4 → Co(SiH3)Cp + CpH (Cp is cyclopentadienyl, C5H5) (Co(SiH3)Cp as a quartet)", "note": "Its own record has doubts.", "ωB97M-V": 132.0, "PW6B95-D3(BJ)": 128.3, "PBE0-D3(BJ)": 104.5, "r²SCAN-D4": 91.6}], "agreement": {"margin": 4.0, "all methods": {"on_each_member's_sign": {"agree": 6, "disagree": 0}, "on_each_pair's_order": {"agree": 10, "disagree": 0, "too_close_to_tell": 5}}, "PW6B95-D3(BJ) against ωB97M-V": {"on_each_member's_sign": {"agree": 6, "disagree": 0}, "on_each_pair's_order": {"agree": 13, "disagree": 0, "too_close_to_tell": 2}, "mean_difference": 3.77, "mean_absolute_difference_as_percent_of_the_mean_size": 7.0, "mean_absolute_difference_in_changes_between_members_as_percent_of_their_mean_size": 14.4}, "PBE0-D3(BJ) against ωB97M-V": {"on_each_member's_sign": {"agree": 6, "disagree": 0}, "on_each_pair's_order": {"agree": 14, "disagree": 0, "too_close_to_tell": 1}, "mean_difference": -15.2, "mean_absolute_difference_as_percent_of_the_mean_size": 20.3, "mean_absolute_difference_in_changes_between_members_as_percent_of_their_mean_size": 19.3}, "r²SCAN-D4 against ωB97M-V": {"on_each_member's_sign": {"agree": 6, "disagree": 0}, "on_each_pair's_order": {"agree": 12, "disagree": 0, "too_close_to_tell": 3}, "mean_difference": 4.27, "mean_absolute_difference_as_percent_of_the_mean_size": 38.8, "mean_absolute_difference_in_changes_between_members_as_percent_of_their_mean_size": 71.1}}}]}